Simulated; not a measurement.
{"material": "P4/nmm SnO(001) on F-43m CdS(100)", "family": "junctions of semiconductors and insulators", "design": {"substrate": "CdS F-43m", "film": "SnO", "fit": 1}, "method": "One abrupt interface between two stoichiometric slabs in vacuum, at 0 K, with the film strained to the substrate. Indices are on the axes of each space group's standard setting. Each crystal was relaxed beforehand in r²SCAN+rVV10 in VASP. The learned potential PET-MAD ranked its faces and endings, and with D3 chose the arrangement, and but for magnetic metals and some other magnets set the film's thinning and inner displacements and each slab's far face, which DFT holds as they are. r²SCAN+rVV10 in our DFT code (PAW, 480 eV, dipole correction) relaxed up to 6 Å on each side of the interface, and the same atoms of each slab alone, for up to three pairs of endings. The values are those of the pair with the highest work of separation less the cost of its two cuts, which is the potential's less what the bare slabs gain in DFT. Band edges are those of the unstrained bulk crystals in HSE06, plus any spin–orbit shift from r²SCAN in VASP, lined up by the atoms' potentials in each slab's middle, and followed to the interface along any field there.", "check_against_measurements": {"summary": "The valence offsets were compared with published measurements on 103 pairs, whatever face was measured, and the conduction offsets on 40, many of them derived from measured gaps. They were 0.91 and 0.93 eV off (root mean square). Half of the valence offsets were within 0.38 eV, but 19 missed by over 1 eV, and the worst by 3.9 eV. Sorted afterwards, those with a face that is said to be made neutral by a partly filled plane, or with a warning of a field, did no better than predicting no change, and those with a gap of over 6 eV were about 1.2 eV off. The work and the dipole are unchecked. About a fifth of the library was added after this comparison: most of its magnets, ordered alloys and semimetals, every crystal of over 24 atoms, and those with Pr, Nd or a noble gas.", "properties": {"valence offset": {"bar": "missed, with a mean error in a change of 0.92 eV, against a bar of 0.35 and 1.76 for predicting no change", "least_change_taken_as_resolved": "0.95 eV"}, "conduction offset": {"bar": "missed, with a mean error in a change of 0.70 eV, against a bar of 0.35 and 1.42 for predicting no change", "least_change_taken_as_resolved": "0.95 eV"}}}, "known_limit": "Our DFT code often warns that a k-mesh, which is shifted off Γ, lacks the crystal's symmetry. For 107 bulk crystals with that warning, the HSE06 gaps were within 0.1 eV of VASP's. Its effect on the slabs is untested.", "warnings": ["Nothing tests how far the two crystals would react in time, or whether this interface could be grown. Other faces, endings or oxygen contents can give very different values."], "caution": "Some of these results are doubtful; see the notes after them.", "substrate": {"formula": "CdS", "space_group": "F-43m", "lattice_lengths_A": [5.862, 5.862, 5.862], "face": "(100)", "cells_in_the_ending": 2, "outer_planes_before_relaxing": "Cd, S₂ at 1.5 Å, Cd₂ at 2.9 Å", "on_the_relaxed_bare_face": "each element's outermost atom lies at a depth of 0.0 Å for Cd and 0.2 Å for S", "hse06_gap_eV": 2.11, "r2scan_rvv10_gap_without_spin_orbit_coupling_eV": 1.5, "spin_orbit_coupling_included": true, "bare_ionisation_energy_eV": 6.21, "bare_electron_affinity_eV": 4.1}, "film": {"formula": "SnO", "space_group": "P4/nmm", "lattice_lengths_A": [3.797, 3.797, 4.771], "face": "(001)", "cells_in_the_ending": 1, "outer_planes_before_relaxing": "Sn, O₂ at 1.2 Å, Sn at 2.3 Å", "on_the_relaxed_bare_face": "each element's outermost atom lies at a depth of 0.0 Å for Sn and 1.2 Å for O", "note": "The lattice lengths are the unstrained crystal's, and the bare levels the strained film's.", "hse06_gap_eV": 0.24, "r2scan_rvv10_gap_without_spin_orbit_coupling_eV": -0.01, "spin_orbit_coupling_included": true, "bare_ionisation_energy_eV": 4.39, "bare_electron_affinity_eV": 4.15}, "fit": "5 cells of SnO(001) on 4 of CdS(100), with [2-10] along [01-1], in 68.7 Å² and 164 atoms; the film is strained by −2.4% and −2.4% in the plane and +2.0% along its normal", "values": {"valence_offset_eV": 1.01, "conduction_offset_eV": -0.86, "work_of_separation_J_per_m2": 0.29, "shortest_distance_across_A": 3.09, "interface_dipole_eV": -0.81, "alignment": "straddling (type I), with the lower conduction edge in SnO and the higher valence edge in SnO"}, "standard_errors": {}, "definitions": {"valence_offset_eV": "The film's valence edge less the substrate's.", "conduction_offset_eV": "The film's conduction edge less the substrate's.", "work_of_separation_J_per_m2": "The energy to part the interface into two relaxed slabs, with the film still strained.", "shortest_distance_across_A": "The shortest distance between an atom of the substrate and one of the film.", "interface_dipole_eV": "How far joining raises the film's levels against the substrate's, from where a common vacuum level puts them."}, "search": ["the learned potential PET-MAD, with D3's dispersion, relaxed 32 placings of 2 pairs of endings, and has a work of separation of 0.30 J/m² for this one", "CdS(100) is made neutral by a partly filled outer plane, and ends, before relaxing and in 2 cells of its face, in Cd, S₂ at 1.5 Å, Cd₂ at 2.9 Å", "SnO ends, before relaxing and in one cell of its face, in Sn, O₂ at 1.2 Å, Sn at 2.3 Å"], "other_endings": ["in the same DFT with CdS ending in S, Cd₂ at 1.5 Å, S₂ at 2.9 Å, which ranks 0.19 J/m² behind: valence offset +1.47 eV, conduction offset −0.40 eV, dipole −1.96 eV and work of separation 0.41 J/m², with a bare ionisation energy of 7.82 eV for CdS and Sn–S nearest across (its joined cell's furthest atom, of Cd, moved 0.77 Å)"], "bonding": "shortest distance across 3.09 Å (Sn–Cd, the film's atom first); contacts within 1.17 times their covalent radii and 0.7 Å of both atoms' shortest: Sn–Cd 2.9 per nm² at 3.09–3.11 Å", "structure": {"cell_A": [[0.0, 8.29, 0.0], [-8.29, 0.0, 0.0], [0.0, 0.0, 60.48]], "symbols": "Cd S S Cd Cd S S Cd Cd S S Cd Cd S S Cd Cd S S Cd Cd S S Cd Cd S S Cd Cd S S Cd Cd S S Cd Cd S S Cd Cd S S Cd Cd S S Cd Cd S S Cd Cd S S Cd Cd S S Cd Cd S S Cd Sn O O Sn Sn O O Sn Sn O O Sn Sn O O Sn Sn O O Sn Sn O O Sn Sn O O Sn Sn O O Sn Sn O O Sn Sn O O Sn Sn O O Sn Sn O O Sn Sn O O Sn Sn O O Sn Sn O O Sn Sn O O Sn Sn O O Sn Sn O O Sn Sn O O Sn Sn O O Sn Sn O O Sn Sn O O Sn Sn O O Sn Sn O O Sn Sn O O Sn", "substrate_atoms": 64, "positions_from_the_learned_potential_A": [[-4.14, 4.14, 7.11], [-6.47, 4.14, 7.31], [-1.82, 4.14, 7.31], [-6.22, 2.07, 8.8], [-2.07, 2.07, 8.8], [-8.29, 2.06, 10.29], [-0.0, 6.23, 10.29], [-0.0, 0.0, 11.74], [-0.0, 4.15, 11.74], [-6.22, 4.15, 13.2], [-2.07, 4.15, 13.2], [-2.07, 6.22, 14.67], [-2.07, 2.07, 14.67], [-0.0, 2.07, 16.13], [-0.0, 6.22, 16.13], [-4.15, 4.15, 17.6], [0.0, 4.15, 17.6], [-6.22, 4.15, 19.06], [-2.07, 4.15, 19.06], [-6.22, 2.07, 20.53], [-2.07, 2.07, 20.53], [-0.0, 2.07, 21.99], [-0.0, 6.22, 21.99], [-4.15, 4.15, 23.46], [0.0, 4.15, 23.46], [-6.23, 4.09, 24.91], [-2.06, 4.07, 24.9], [-2.09, 6.21, 26.25], [-2.04, 2.07, 26.49], [-8.27, 2.09, 28.01], [-0.03, 6.69, 27.69], [-8.29, 4.43, 28.44], [-8.29, 8.28, 7.11], [-2.32, 8.29, 7.31], [-5.96, 8.29, 7.31], [-2.07, 6.21, 8.8], [-6.22, 6.22, 8.8], [-4.14, 6.21, 10.29], [-4.15, 2.08, 10.29], [-4.15, 4.15, 11.74], [-4.15, 0.0, 11.74], [-2.07, 0.0, 13.2], [-6.22, 0.0, 13.2], [-6.22, 2.07, 14.67], [-6.22, 6.22, 14.67], [-4.15, 6.22, 16.13], [-4.15, 2.07, 16.13], [0.0, 0.0, 17.6], [-4.15, 0.0, 17.6], [-2.07, 0.0, 19.06], [-6.22, 0.0, 19.06], [-2.07, 6.22, 20.53], [-6.22, 6.22, 20.53], [-4.15, 6.22, 21.99], [-4.15, 2.07, 21.99], [0.0, 0.0, 23.46], [-4.15, 0.0, 23.46], [-2.09, 0.06, 24.9], [-6.2, 0.07, 24.91], [-6.19, 2.09, 26.51], [-6.24, 6.23, 26.28], [-4.15, 5.75, 27.68], [-4.11, 2.07, 28.0], [-4.13, 8.02, 28.4], [-5.28, 4.6, 53.37], [-6.94, 3.77, 52.18], [-4.45, 2.94, 52.17], [-6.11, 2.11, 51.0], [-5.28, 4.59, 48.39], [-6.94, 3.76, 47.21], [-4.45, 2.93, 47.21], [-6.11, 2.1, 46.03], [-5.28, 4.59, 43.52], [-6.94, 3.76, 42.34], [-4.45, 2.93, 42.34], [-6.11, 2.1, 41.16], [-5.28, 4.59, 38.66], [-6.94, 3.76, 37.48], [-4.45, 2.93, 37.48], [-6.11, 2.1, 36.3], [-5.22, 4.58, 33.53], [-6.94, 3.72, 32.47], [-4.41, 3.0, 32.26], [-6.12, 2.11, 31.14], [-1.96, 6.26, 53.37], [-3.62, 5.43, 52.18], [-1.14, 4.6, 52.17], [-2.79, 3.77, 51.0], [-1.96, 6.25, 48.39], [-3.62, 5.42, 47.21], [-1.13, 4.59, 47.21], [-2.79, 3.76, 46.03], [-1.96, 6.25, 43.52], [-3.62, 5.42, 42.34], [-1.13, 4.59, 42.34], [-2.79, 3.76, 41.16], [-1.96, 6.25, 38.66], [-3.62, 5.42, 37.48], [-1.13, 4.59, 37.48], [-2.79, 3.76, 36.3], [-1.96, 6.25, 33.58], [-3.6, 5.49, 32.32], [-1.13, 4.56, 32.46], [-2.75, 3.8, 31.1], [-3.62, 1.28, 53.37], [-5.28, 0.45, 52.18], [-2.79, 7.91, 52.17], [-4.45, 7.09, 51.0], [-3.62, 1.27, 48.39], [-5.28, 0.45, 47.21], [-2.79, 7.91, 47.21], [-4.45, 7.08, 46.03], [-3.62, 1.27, 43.52], [-5.28, 0.45, 42.34], [-2.79, 7.91, 42.34], [-4.45, 7.08, 41.16], [-3.62, 1.27, 38.66], [-5.28, 0.45, 37.48], [-2.79, 7.91, 37.48], [-4.45, 7.08, 36.3], [-3.6, 1.37, 33.54], [-5.3, 0.51, 32.45], [-2.81, 7.94, 32.48], [-4.44, 7.17, 31.29], [-0.31, 2.94, 53.37], [-1.97, 2.11, 52.18], [-7.77, 1.28, 52.17], [-1.13, 0.45, 51.0], [-0.3, 2.93, 48.39], [-1.96, 2.1, 47.21], [-7.77, 1.28, 47.21], [-1.13, 0.45, 46.03], [-0.3, 2.93, 43.52], [-1.96, 2.1, 42.34], [-7.77, 1.28, 42.34], [-1.13, 0.45, 41.16], [-0.3, 2.93, 38.66], [-1.96, 2.1, 37.48], [-7.77, 1.28, 37.48], [-1.13, 0.45, 36.3], [-0.35, 2.85, 33.55], [-1.97, 2.11, 32.27], [-7.82, 1.22, 32.29], [-1.19, 0.41, 31.11], [-6.94, 7.91, 53.37], [-0.31, 7.09, 52.18], [-6.11, 6.26, 52.17], [-7.77, 5.43, 51.0], [-6.94, 7.91, 48.39], [-0.3, 7.08, 47.21], [-6.11, 6.25, 47.21], [-7.77, 5.42, 46.03], [-6.94, 7.91, 43.52], [-0.3, 7.08, 42.34], [-6.11, 6.25, 42.34], [-7.77, 5.42, 41.16], [-6.94, 7.91, 38.66], [-0.3, 7.08, 37.48], [-6.11, 6.25, 37.48], [-7.77, 5.42, 36.3], [-6.99, 7.92, 33.53], [-0.33, 7.02, 32.33], [-6.11, 6.25, 32.34], [-7.78, 5.34, 31.29]], "relaxed_positions_A": [[-4.14, 4.14, 7.11], [-6.47, 4.14, 7.31], [-1.82, 4.14, 7.31], [-6.22, 2.07, 8.8], [-2.07, 2.07, 8.8], [-8.29, 2.06, 10.29], [-0.0, 6.23, 10.29], [0.0, 0.0, 11.74], [0.0, 4.15, 11.74], [-6.22, 4.15, 13.2], [-2.07, 4.15, 13.2], [-2.07, 6.22, 14.67], [-2.07, 2.07, 14.67], [0.0, 2.07, 16.13], [0.0, 6.22, 16.13], [-4.15, 4.15, 17.6], [0.0, 4.15, 17.6], [-6.22, 4.15, 19.06], [-2.07, 4.15, 19.06], [-6.22, 2.07, 20.53], [-2.07, 2.07, 20.53], [0.0, 2.07, 21.99], [0.0, 6.22, 21.99], [-4.15, 4.15, 23.46], [0.0, 4.15, 23.46], [-6.23, 4.1, 24.92], [-2.06, 4.08, 24.91], [-2.09, 6.21, 26.26], [-2.04, 2.07, 26.48], [-8.27, 2.04, 28.01], [-0.03, 6.68, 27.71], [-8.29, 4.39, 28.37], [-8.29, 8.28, 7.11], [-2.32, 8.29, 7.31], [-5.96, 8.29, 7.31], [-2.07, 6.21, 8.8], [-6.22, 6.22, 8.8], [-4.14, 6.21, 10.29], [-4.15, 2.08, 10.29], [-4.15, 4.15, 11.74], [-4.15, 0.0, 11.74], [-2.07, 0.0, 13.2], [-6.22, 0.0, 13.2], [-6.22, 2.07, 14.67], [-6.22, 6.22, 14.67], [-4.15, 6.22, 16.13], [-4.15, 2.07, 16.13], [0.0, 0.0, 17.6], [-4.15, 0.0, 17.6], [-2.07, 0.0, 19.06], [-6.22, 0.0, 19.06], [-2.07, 6.22, 20.53], [-6.22, 6.22, 20.53], [-4.15, 6.22, 21.99], [-4.15, 2.07, 21.99], [0.0, 0.0, 23.46], [-4.15, 0.0, 23.46], [-2.09, 0.06, 24.91], [-6.2, 0.07, 24.92], [-6.19, 2.09, 26.5], [-6.24, 6.23, 26.29], [-4.15, 5.76, 27.71], [-4.11, 2.11, 28.01], [-4.13, 8.05, 28.36], [-5.29, 4.6, 53.19], [-6.95, 3.77, 52.0], [-4.46, 2.94, 51.99], [-6.12, 2.12, 50.82], [-5.28, 4.6, 48.21], [-6.94, 3.77, 47.03], [-4.46, 2.94, 47.02], [-6.11, 2.11, 45.84], [-5.28, 4.6, 43.34], [-6.94, 3.77, 42.16], [-4.46, 2.94, 42.16], [-6.11, 2.11, 40.98], [-5.28, 4.6, 38.48], [-6.94, 3.77, 37.29], [-4.46, 2.94, 37.29], [-6.11, 2.11, 36.11], [-5.23, 4.58, 33.54], [-6.93, 3.72, 32.48], [-4.41, 2.99, 32.3], [-6.12, 2.11, 31.17], [-1.97, 6.26, 53.19], [-3.63, 5.43, 52.0], [-1.14, 4.6, 51.99], [-2.8, 3.77, 50.82], [-1.97, 6.25, 48.21], [-3.63, 5.42, 47.03], [-1.14, 4.6, 47.02], [-2.8, 3.77, 45.84], [-1.97, 6.25, 43.34], [-3.63, 5.42, 42.16], [-1.14, 4.6, 42.16], [-2.8, 3.77, 40.98], [-1.97, 6.25, 38.48], [-3.63, 5.42, 37.29], [-1.14, 4.6, 37.29], [-2.8, 3.77, 36.11], [-1.97, 6.25, 33.58], [-3.6, 5.48, 32.33], [-1.13, 4.56, 32.46], [-2.75, 3.8, 31.12], [-3.63, 1.29, 53.19], [-5.29, 0.46, 52.0], [-2.8, 7.92, 51.99], [-4.46, 7.09, 50.82], [-3.63, 1.28, 48.21], [-5.29, 0.45, 47.03], [-2.8, 7.91, 47.02], [-4.46, 7.08, 45.84], [-3.63, 1.28, 43.34], [-5.29, 0.45, 42.16], [-2.8, 7.91, 42.16], [-4.46, 7.08, 40.98], [-3.63, 1.28, 38.48], [-5.29, 0.45, 37.29], [-2.8, 7.91, 37.29], [-4.46, 7.08, 36.11], [-3.6, 1.36, 33.56], [-5.3, 0.5, 32.47], [-2.81, 7.95, 32.48], [-4.45, 7.17, 31.3], [-0.31, 2.94, 53.19], [-1.97, 2.12, 52.0], [-7.78, 1.29, 51.99], [-1.14, 0.46, 50.82], [-0.31, 2.94, 48.21], [-1.97, 2.11, 47.03], [-7.77, 1.28, 47.02], [-1.14, 0.45, 45.84], [-0.31, 2.94, 43.34], [-1.97, 2.11, 42.16], [-7.77, 1.28, 42.16], [-1.14, 0.45, 40.98], [-0.31, 2.94, 38.48], [-1.97, 2.11, 37.29], [-7.77, 1.28, 37.29], [-1.14, 0.45, 36.11], [-0.34, 2.86, 33.57], [-1.97, 2.11, 32.3], [-7.82, 1.23, 32.32], [-1.19, 0.42, 31.13], [-6.94, 7.92, 53.19], [-0.31, 7.09, 52.0], [-6.12, 6.26, 51.99], [-7.77, 5.43, 50.82], [-6.94, 7.91, 48.21], [-0.31, 7.08, 47.03], [-6.11, 6.25, 47.02], [-7.77, 5.43, 45.84], [-6.94, 7.91, 43.34], [-0.31, 7.08, 42.16], [-6.11, 6.25, 42.16], [-7.77, 5.43, 40.98], [-6.94, 7.91, 38.48], [-0.31, 7.08, 37.29], [-6.11, 6.25, 37.29], [-7.77, 5.43, 36.11], [-7.0, 7.92, 33.55], [-0.33, 7.02, 32.34], [-6.11, 6.25, 32.37], [-7.77, 5.34, 31.29]], "largest_force_eV_per_A": 0.027}, "notes_on_the_results": {"warnings": ["CdS's bare levels, and so the dipole, are those of its partly filled plane, and may be far from a real surface's. So may the line-up, where the crystals hardly bond.", "r²SCAN all but closes SnO's gap, so its edges are less sure.", "The joined cell has next to no gap in r²SCAN, so the offsets depend on how the states there are filled.", "Alone, the slab of CdS has rearranged, moving an atom of Cd by 1.2 Å, much as in the joined cell. Its bare levels are that slab's, and the work is measured against it."]}, "run_times": ["structure search with the learned potential PET-MAD and D3 (164 atoms): 424 s on 16 vCPUs (AMD EPYC).", "r²SCAN+rVV10 potentials and edges of a bulk crystal in our DFT code, 2 runs (2 to 4 atoms): 7 to 13 s each on 16 vCPUs (Intel Xeon).", "HSE06 band edges of a bulk crystal in our DFT code, 2 runs (2 to 4 atoms): 7 to 8 s each on 16 vCPUs (AMD EPYC, Intel Xeon).", "r²SCAN+rVV10 relaxation of a slab in our DFT code, 5 runs (64 to 164 atoms): 32 to 735 s each on 16 vCPUs (AMD EPYC).", "r²SCAN+rVV10 single point of a slab in our DFT code, 2 runs (164 atoms): 209 to 476 s each on 60 vCPUs (AMD EPYC).", "r²SCAN+rVV10 single point of a slab in our DFT code, 3 runs (64 to 100 atoms): 63 to 112 s each on 16 vCPUs (AMD EPYC)."]}